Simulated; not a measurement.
{"formula": "Y2AgIn3", "space_group": "P3m1", "property": "orbital make-up of the electronic states", "method": {"name": "r²SCAN, with Löwdin's projections of the states", "program": "our DFT code", "known_error": "In our tests on 61 crystals, our DFT code and VASP agreed within 0.05 eV on a centre and 1 point on a share nine times in ten, but another choice of orbitals often changes a share by 10 to 60% of itself, and typically moves a centre by 0.1 eV, or by 0.3 for an early metal's d and 0.7 for a metal's p."}, "notes": ["Our DFT code projects the states on free atoms' orbitals, made orthogonal by Löwdin's method, and our own script averages over energy, so counts and shares are approximate.", "A shell's centre is the mean energy of the middle 80% of its filled states, over all its element's atoms, and its marks are the means around their 10% and 90% points. Its count includes its share of the bonds, so a formally empty shell has one too.", "Energies are from the Fermi level, and states are counted down to −12 eV, or −17 for Y 4d, In 5s and In 5p. A shell may have gaps between its marks, so its centre is a mean and needn't be a level. Weight in a distant band can pull a mark far out, and the centre too.", "Densities of states are of both spins, and are converged to about 5%, except beside narrow peaks and in dips. Those at the Fermi level are averaged over about 0.1 eV, so beside a steep edge they take in its tail.", "The rest of the states lies in shells that aren't named, such as most elements' outer s, or in no orbital, as between the atoms. Most metals' empty p shells aren't projected on, so their neighbours' counts and shares take in part of that weight.", "The d shell of Y is wide enough to take in part of the neighbours' states, so its weight in the filled states and at the Fermi level can be too high.", "These states are calculated without spin–orbit coupling, which would split In 5p."], "values": {"filled_shells": {"Y 4d": {"electrons_per_atom": 2.1, "centre_eV": -2.11, "lower_mark_eV": -6.0, "upper_mark_eV": -0.5}, "Ag 4d": {"electrons_per_atom": 9.7, "centre_eV": -5.16, "lower_mark_eV": -5.7, "upper_mark_eV": -4.5}, "In 5s": {"electrons_per_atom": 1.1, "centre_eV": -6.2, "lower_mark_eV": -8.3, "upper_mark_eV": -2.8}, "In 5p": {"electrons_per_atom": 2.4, "centre_eV": -2.6, "lower_mark_eV": -6.3, "upper_mark_eV": -0.8}}, "states_at_the_fermi_level_per_eV_per_atom": 0.17, "mean_states_per_eV_per_atom_in_ranges_from_the_fermi_level": {"−1.5 to 0 eV": 0.53, "−0.3 to 0 eV": 0.17, "0 to 0.3 eV": 0.23, "0 to 1.5 eV": 0.47}, "shares_at_the_fermi_level_percent": {"Y 4d": 61, "In 5p": 27, "In 5s": 3, "Ag 4d": 3, "the rest": 7}, "states_at_the_fermi_level_per_eV_per_atom_of_its_element": {"Y 4d": 0.32, "Ag 4d": 0.028, "In 5s": 0.01, "In 5p": 0.093}}, "structure": {"cell": {"a": 4.781, "c": 7.524}, "sites": [["Y", "1a", 0, 0, 0], ["Y", "1a", 0, 0, 0.4679], ["Ag", "1b", "1/3", "2/3", 0.1859], ["In", "1b", "1/3", "2/3", 0.7885], ["In", "1c", "2/3", "1/3", 0.256], ["In", "1c", "2/3", "1/3", 0.6756]], "relaxed_in": "r²SCAN", "starting_structure": "a guess, made by putting other elements into another crystal's structure, and relaxing or resizing it with learned potentials"}, "ground_state": {"method": "r²SCAN", "program": "our DFT code", "energy_above_hull_meV_per_atom": 0, "magnetic_order": "none"}, "notes_on_the_results": {"notes": ["Within 1.5 eV of the Fermi level the density of states, per eV and atom and averaged over about 0.1 eV, is highest (0.79) at −0.75 eV. It stays above half of that from −2.23 to −0.48 eV, which reaches beyond those 1.5 eV. Within 1.5 eV of the Fermi level it is lowest (0.16) at −0.10 eV."]}, "run_times": {"this_property": ["Our DFT code, r²SCAN single point with density of states (6 atoms, 405 k-points, 2,304-point k-mesh for the density of states): 20 s on 16 vCPUs (AMD EPYC)."]}}